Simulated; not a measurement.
{"formula": "K2Pt3US6", "space_group": "Fmmm", "property": "orbital make-up of the electronic states", "method": {"name": "r²SCAN, with Löwdin's projections of the states", "program": "our DFT code", "known_error": "In our tests on 61 crystals, our DFT code and VASP agreed within 0.05 eV on a centre and 1 point on a share nine times in ten, but another choice of orbitals often changes a share by 10 to 60% of itself, and typically moves a centre by 0.1 eV, or by 0.3 for an early metal's d and 0.7 for a metal's p."}, "notes": ["Our DFT code projects the states on free atoms' orbitals, made orthogonal by Löwdin's method, and our own script averages over energy, so counts and shares are approximate.", "A shell's centre is the mean energy of the middle 80% of its filled states, over all its element's atoms, and its marks are the means around their 10% and 90% points. Its count includes its share of the bonds, so a formally empty shell has one too.", "Energies are from the valence-band top, and states are counted down to −12 eV, or −17 for K 3p, U 6d and S 3p. A shell may have gaps between its marks, so its centre is a mean and needn't be a level. Weight in a distant band can pull a mark far out, and the centre too.", "In reality the 5f states of U are much changed by spin–orbit coupling and by correlation, which are left out, so their figures are only a rough guide.", "The shares of the highest filled and the lowest empty state are means over any states that are degenerate with them. Those within 0.3 eV can differ, since a flatter band nearby can outweigh that state.", "The rest of the states lies in shells that aren't named, such as most elements' outer s, or in no orbital, as between the atoms. Most metals' empty p shells aren't projected on, so their neighbours' counts and shares take in part of that weight.", "The d shell of U is wide enough to take in part of the neighbours' states, so its weight in the filled states can be too high.", "These states are calculated without spin–orbit coupling, which would split Pt 5d.", "The remaining notes are on the crystal's structure and ground state.", "A partly filled 5f shell has several states in r²SCAN, and a calculation can end in one that is up to 0.1 eV per atom above the lowest, with another gap and another ranking of the magnetic orders.", "The ground state's moments on uranium are the spins alone, without the orbital moments that spin–orbit coupling brings. The real moments on uranium, and their order, may be quite different, or they may vanish.", "r²SCAN puts the filled 5f levels of uranium too high and the empty ones too low, so the real gap may be much wider than r²SCAN's.", "r²SCAN can choose the wrong magnetic order, or give one to a crystal that really has none."], "caution": "The crystal's structure or ground state is in some doubt; see the notes after the results.", "values": {"filled_shells": {"K 3p": {"electrons_per_atom": 6.0, "centre_eV": -14.45, "lower_mark_eV": -14.6, "upper_mark_eV": -14.0}, "Pt 5d": {"electrons_per_atom": 8.6, "centre_eV": -3.36, "lower_mark_eV": -5.9, "upper_mark_eV": -1.3}, "U 6d": {"electrons_per_atom": 2.5, "centre_eV": null, "lower_mark_eV": null, "upper_mark_eV": -1.7}, "U 5f": {"electrons_per_atom": 2.8, "centre_eV": -0.85, "lower_mark_eV": -3.1, "upper_mark_eV": -0.1}, "S 3p": {"electrons_per_atom": 4.6, "centre_eV": -3.66, "lower_mark_eV": -6.1, "upper_mark_eV": -1.3}}, "shares_within_0.3_eV_of_the_valence_band_top_percent": {"U 5f": 81, "S 3p": 14, "Pt 5d": 3, "the rest": 2}, "shares_within_0.3_eV_of_the_conduction_band_bottom_percent": {"U 5f": 72, "S 3p": 11, "Pt 5d": 10, "U 6d": 4, "the rest": 2}, "shares_of_the_highest_filled_state_percent": {"U 5f": 81, "S 3p": 16, "Pt 5d": 1, "the rest": 2}, "shares_of_the_lowest_empty_state_percent": {"U 5f": 70, "Pt 5d": 12, "S 3p": 11, "U 6d": 5, "the rest": 2}, "other_spins_edge_below_the_valence_band_top_eV": 0.72, "other_spins_edge_above_the_conduction_band_bottom_eV": 0.56, "top_and_bottom_have_opposite_spins": false}, "structure": {"cell": {"a": 9.792, "b": 14.142, "c": 16.892}, "sites": [["K", "8f", 0.25, 0.25, 0.25], ["K", "8h", 0, 0.1823, 0], ["Pt", "8g", 0.3266, 0, 0], ["Pt", "16n", 0.163, 0, 0.1608], ["U", "8i", 0, 0, 0.3329], ["S", "16m", 0, 0.1138, 0.1997], ["S", "32p", 0.1945, 0.1139, 0.3994]], "relaxed_in": "r²SCAN", "starting_structure": "a guess, made by putting other elements into another crystal's structure, and relaxing or resizing it with learned potentials"}, "ground_state": {"method": "r²SCAN", "program": "our DFT code", "energy_above_hull_meV_per_atom": 6, "magnetic_order": "ferromagnetic", "kind_of_order_is_decided_in_this_method": false}, "notes_on_the_results": {"notes": ["Part of U 6d lies far down, among the s bands, which pull its lower mark down to −13.5 eV, and can pull its centre too, which comes out at −5.10 eV, so neither is given as a value.", "The highest energy at which K 3p holds most of the states is −14.09 eV, with no empty range between that and the next filled states.", "The remaining notes are on the crystal's structure and ground state.", "The magnetic order is undecided, since the lowest states are too close to rank with confidence.", "The gap depends on the order: in r²SCAN and on the same k-points, another state, with opposed spins and no net moment, has a gap that is 0.20 eV wider."]}, "run_times": {"this_property": ["Our DFT code, r²SCAN single point with density of states (24 atoms, 4×4×4 k-mesh, 8×8×8 k-mesh for the density of states, spin-polarised): 5.5 min on 16 vCPUs (Intel Xeon)."]}}